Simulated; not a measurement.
{"formula": "CaMg3GeN4", "space_group": "I4_1/a", "property": "Bader charges", "method": {"name": "r²SCAN, with Bader's analysis of the density", "program": "our DFT code", "known_error": "In our tests on over 100 crystals, our DFT code's and VASP's mean charges of an element differed by 0.01 e in the median, and by about 0.3 e at most, in perchlorates, where our DFT code's match a calculation with all the electrons."}, "notes": ["Sites are numbered by element in the order of the structure's list, and are given only where an element's atoms differ by 0.05 e or more.", "A Bader charge is not an oxidation state: in a salt it's usually smaller, and in an alloy it also counts how the atoms share the space.", "Our own script averages the atoms' charges, and gives any maximum of the density on a bond between two like atoms of a non-metal or metalloid to those atoms.", "The remaining notes are on the crystal's structure and ground state.", "The gap in r²SCAN is typically 20 to 30% too narrow, by our tests."], "structure": {"origin_choice": 2, "cell": {"a": 11.632, "c": 13.499}, "sites": [["Ca", "16f", 0.2309, 0.0108, 0.4041], ["Mg", "16f", 0.003, 0.1069, 0.3182], ["Mg", "16f", 0.0184, 0.089, 0.0604], ["Mg", "16f", 0.0276, 0.0923, 0.5611], ["Ge", "16f", 0.0348, 0.0749, 0.8056], ["N", "16f", 0.0535, 0.4047, 0.9205], ["N", "16f", 0.0622, 0.4264, 0.6943], ["N", "16f", 0.0858, 0.4214, 0.1842], ["N", "16f", 0.0923, 0.4211, 0.4486]], "relaxed_in": "r²SCAN", "starting_structure": "a guess, made by putting other elements into another crystal's structure, and relaxing or resizing it with learned potentials"}, "values": {"mean_charges_e": {"Ca": 1.51, "Mg": 1.68, "Ge": 1.94, "N": -2.12}, "charges_of_unlike_sites_e": {"N1": -2.13, "N2": -2.1, "N3": -2.17, "N4": -2.1}, "mean_basin_volumes_Å3": {"Ca": 13.2, "Mg": 5.2, "Ge": 9.3, "N": 19.0}}, "ground_state": {"method": "r²SCAN", "program": "our DFT code", "energy_above_hull_meV_per_atom": 0, "magnetic_order": "none"}, "run_times": {"this_property": ["Our DFT code, r²SCAN single point with Bader charges (72 atoms, 4×4×4 k-mesh): 27 s on 16 vCPUs (AMD EPYC)."]}}